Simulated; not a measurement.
{"material": "Fm-3m CaS(100) on P2₁/c La₂SiO₅(10-1)", "family": "junctions of semiconductors and insulators", "design": {"substrate": "La2SiO5", "film": "CaS", "fit": 1}, "method": "One abrupt interface between two stoichiometric slabs in vacuum, at 0 K, with the film strained to the substrate. Indices are on the axes of each space group's standard setting. Each crystal was relaxed beforehand in r²SCAN+rVV10 in VASP. The learned potential PET-MAD ranked its faces and endings, and with D3 chose the arrangement, and but for magnetic metals and some other magnets set the film's thinning and inner displacements and each slab's far face, which DFT holds as they are. r²SCAN+rVV10 in our DFT code (PAW, 480 eV, dipole correction) relaxed up to 6 Å on each side of the interface, and the same atoms of each slab alone, for up to three pairs of endings. The values are those of the pair with the highest work of separation less the cost of its two cuts, which is the potential's less what the bare slabs gain in DFT. Band edges are those of the unstrained bulk crystals in HSE06, plus any spin–orbit shift from r²SCAN in VASP, lined up by the atoms' potentials in each slab's middle, and followed to the interface along any field there.", "check_against_measurements": {"summary": "The valence offsets were compared with published measurements on 103 pairs, whatever face was measured, and the conduction offsets on 40, many of them derived from measured gaps. They were 0.91 and 0.93 eV off (root mean square). Half of the valence offsets were within 0.38 eV, but 19 missed by over 1 eV, and the worst by 3.9 eV. Sorted afterwards, those with a face that is said to be made neutral by a partly filled plane, or with a warning of a field, did no better than predicting no change, and those with a gap of over 6 eV were about 1.2 eV off. The work and the dipole are unchecked. About a fifth of the library was added after this comparison: most of its magnets, ordered alloys and semimetals, every crystal of over 24 atoms, and those with Pr, Nd or a noble gas.", "properties": {"valence offset": {"bar": "missed, with a mean error in a change of 0.92 eV, against a bar of 0.35 and 1.76 for predicting no change", "least_change_taken_as_resolved": "0.95 eV"}, "conduction offset": {"bar": "missed, with a mean error in a change of 0.70 eV, against a bar of 0.35 and 1.42 for predicting no change", "least_change_taken_as_resolved": "0.95 eV"}}}, "known_limit": "Our DFT code often warns that a k-mesh, which is shifted off Γ, lacks the crystal's symmetry. For 107 bulk crystals with that warning, the HSE06 gaps were within 0.1 eV of VASP's. Its effect on the slabs is untested.", "warnings": ["Only those faces of La₂SiO₅ that have small cells were tried, so it may have one of lower energy.", "Nothing tests how far the two crystals would react in time, or whether this interface could be grown. Other faces, endings or oxygen contents can give very different values."], "substrate": {"formula": "La2SiO5", "space_group": "P2_1/c", "lattice_lengths_A": [9.279, 7.502, 7.012], "face": "(10-1)", "cells_in_the_ending": 1, "outer_planes_before_relaxing": "O₂, O₃ at 0.4 Å, La₂Si at 1.0 Å, La₂Si at 1.3 Å", "on_the_relaxed_bare_face": "each element's outermost atom lies at a depth of 0.0 Å for O, 0.9 Å for La and 1.0 Å for Si", "hse06_gap_eV": 6.24, "r2scan_rvv10_gap_without_spin_orbit_coupling_eV": 5.07, "spin_orbit_coupling_included": true, "bare_ionisation_energy_eV": 6.97, "bare_electron_affinity_eV": 0.73}, "film": {"formula": "CaS", "space_group": "Fm-3m", "lattice_lengths_A": [5.684, 5.684, 5.684], "face": "(100)", "cells_in_the_ending": 1, "outer_planes_before_relaxing": "CaS, CaS at 2.8 Å", "on_the_relaxed_bare_face": "each element's outermost atom lies at a depth of 0.0 Å for S and 0.1 Å for Ca", "note": "The lattice lengths are the unstrained crystal's, and the bare levels the strained film's.", "hse06_gap_eV": 3.4, "r2scan_rvv10_gap_without_spin_orbit_coupling_eV": 2.75, "spin_orbit_coupling_included": false, "bare_ionisation_energy_eV": 5.44, "bare_electron_affinity_eV": 2.04}, "fit": "9 cells of CaS(100) on 2 of La₂SiO₅(10-1), with [02-1] along [111], in 145.3 Å² and 318 atoms; the film is strained by +4.6% and −4.5% in the plane and +0.3% along its normal", "values": {"valence_offset_eV": 1.75, "conduction_offset_eV": -1.09, "work_of_separation_J_per_m2": 0.88, "shortest_distance_across_A": 2.25, "interface_dipole_eV": 0.22, "alignment": "straddling (type I), with the lower conduction edge in CaS and the higher valence edge in CaS"}, "standard_errors": {}, "definitions": {"valence_offset_eV": "The film's valence edge less the substrate's.", "conduction_offset_eV": "The film's conduction edge less the substrate's.", "work_of_separation_J_per_m2": "The energy to part the interface into two relaxed slabs, with the film still strained.", "shortest_distance_across_A": "The shortest distance between an atom of the substrate and one of the film.", "interface_dipole_eV": "How far joining raises the film's levels against the substrate's, from where a common vacuum level puts them."}, "search": ["the learned potential PET-MAD, with D3's dispersion, relaxed 32 placings, and has a work of separation of 0.90 J/m² for this one", "La₂SiO₅ ends, before relaxing and in one cell of its face, in O₂, O₃ at 0.4 Å, La₂Si at 1.0 Å, La₂Si at 1.3 Å", "CaS ends, before relaxing and in one cell of its face, in CaS, CaS at 2.8 Å"], "other_endings": [], "bonding": "shortest distance across 2.25 Å (Ca–O, the film's atom first); contacts within 1.17 times their covalent radii and 0.7 Å of both atoms' shortest: Ca–O 4.1 per nm² at 2.25–2.42 Å, S–La 4.8 per nm² at 2.98–3.62 Å, Ca–La 1.4 per nm² at 3.80–4.00 Å", "structure": {"cell_A": [[7.502, 9.682, 0.0], [-7.502, 9.682, 0.0], [0.0, 0.0, 50.4]], "symbols": "O O O O O La La Si Si La La O O O O O O O O O O La La Si Si La La O O O O O O O O O O La La Si Si La La O O O O O O O O O O La La Si Si La La O O O O O O O O O O La La Si Si La La O O O O O O O O O O La La Si Si La La O O O O O O O O O O La La Si Si La La O O O O O O O O O O La La Si Si La La O O O O O O O O O O La La Si Si La La O O O O O O O O O O La La Si Si La La O O O O O O O O O O La La Si Si La La O O O O O O O O O O La La Si Si La La O O O O O Ca S Ca S Ca S Ca S Ca S Ca S Ca S Ca S Ca S Ca S Ca S Ca S Ca S Ca S Ca S Ca S Ca S Ca S Ca S Ca S Ca S Ca S Ca S Ca S Ca S Ca S Ca S Ca S Ca S Ca S Ca S Ca S Ca S Ca S Ca S Ca S Ca S Ca S Ca S Ca S Ca S Ca S Ca S Ca S Ca S Ca S Ca S Ca S Ca S Ca S Ca S Ca S Ca S Ca S Ca S Ca S Ca S Ca S Ca S Ca S Ca S Ca S Ca S", "substrate_atoms": 192, "positions_from_the_learned_potential_A": [[0.63, 5.78, 6.54], [-3.57, 12.01, 6.82], [2.77, 9.48, 6.97], [-1.84, 14.14, 7.1], [6.58, 9.47, 7.2], [2.7, 4.43, 7.39], [0.91, 8.07, 7.47], [-0.51, 14.91, 7.59], [-4.39, 10.9, 7.68], [4.74, 8.19, 7.88], [-1.31, 11.77, 7.86], [2.89, 6.65, 8.17], [-5.67, 11.68, 8.28], [-0.93, 16.27, 8.44], [0.35, 4.16, 8.49], [-3.24, 10.45, 8.8], [3.22, 4.27, 9.67], [-0.32, 10.56, 9.97], [0.99, 8.15, 9.96], [-1.89, 12.68, 10.13], [4.7, 7.98, 10.22], [1.1, 2.95, 10.48], [2.81, 6.58, 10.61], [-3.17, 13.41, 10.76], [0.56, 9.49, 10.83], [-0.93, 16.3, 10.97], [-2.6, 10.26, 11.1], [0.97, 5.25, 11.38], [-5.66, 10.23, 11.46], [-2.76, 14.76, 11.59], [-4.03, 12.35, 11.66], [-0.53, 18.6, 11.92], [0.53, 2.81, 12.86], [4.03, 9.06, 13.12], [2.76, 6.65, 13.18], [-1.86, 11.17, 13.32], [-0.95, 16.17, 13.4], [-4.91, 11.18, 13.69], [0.94, 5.1, 13.8], [-0.58, 11.94, 13.94], [3.17, 8.0, 14.02], [-2.82, 14.84, 14.16], [6.35, 8.77, 14.27], [2.8, 3.77, 14.56], [1.89, 8.77, 14.64], [-0.99, 13.29, 14.77], [0.28, 1.21, 14.84], [4.28, 7.45, 15.1], [-4.28, 11.03, 16.04], [-0.28, 17.27, 16.3], [0.99, 5.19, 16.37], [-1.89, 9.71, 16.5], [-2.8, 14.71, 16.59], [-6.35, 9.71, 16.87], [2.82, 3.64, 16.99], [-3.17, 10.48, 17.12], [0.58, 6.54, 17.21], [-0.94, 13.38, 17.34], [4.91, 7.3, 17.45], [0.95, 2.31, 17.74], [1.86, 7.31, 17.82], [-2.76, 11.83, 17.96], [3.47, 9.42, 18.03], [-0.53, 15.67, 18.29], [0.53, 9.56, 19.22], [4.04, 6.12, 19.46], [2.75, 3.73, 19.55], [5.64, 8.28, 19.71], [-0.94, 13.22, 19.77], [2.62, 8.25, 20.09], [0.94, 2.15, 20.13], [6.93, 9.0, 20.33], [3.16, 5.09, 20.37], [-2.8, 11.92, 20.52], [-1.13, 15.49, 20.67], [-4.67, 10.43, 20.88], [1.9, 5.89, 20.96], [-0.96, 10.38, 21.17], [0.35, 8.02, 21.27], [-3.23, 14.21, 21.45], [3.2, 8.07, 22.46], [-0.44, 14.25, 22.64], [1.05, 2.24, 22.63], [-1.89, 16.42, 22.86], [-2.89, 11.78, 22.91], [1.26, 6.8, 23.36], [-4.67, 10.27, 23.17], [4.41, 7.59, 23.5], [0.75, 3.65, 23.38], [-0.93, 10.38, 23.69], [-2.83, 14.03, 23.78], [0.97, 9.07, 24.24], [2.08, 4.45, 23.75], [4.92, 9.01, 24.11], [3.58, 6.56, 24.47], [-0.82, 12.63, 24.62], [0.63, 15.47, 6.54], [3.93, 12.01, 6.82], [-4.74, 9.48, 6.97], [-1.84, 4.46, 7.1], [-0.92, 9.47, 7.2], [2.7, 14.11, 7.39], [0.91, 17.75, 7.47], [-0.51, 5.23, 7.59], [3.11, 10.9, 7.68], [-2.77, 8.19, 7.88], [-1.31, 2.09, 7.86], [-4.62, 6.65, 8.17], [1.83, 11.68, 8.28], [-0.93, 6.59, 8.44], [0.35, 13.84, 8.49], [4.26, 10.45, 8.8], [3.22, 13.95, 9.67], [-0.32, 0.87, 9.97], [0.99, 17.84, 9.96], [-1.89, 2.99, 10.13], [-2.8, 7.98, 10.22], [1.1, 12.64, 10.48], [-4.69, 6.58, 10.61], [4.33, 13.41, 10.76], [-6.94, 9.49, 10.83], [-0.93, 6.62, 10.97], [4.9, 10.26, 11.1], [0.97, 14.93, 11.38], [1.84, 10.23, 11.46], [-2.76, 5.08, 11.59], [3.47, 12.35, 11.66], [-0.53, 8.92, 11.92], [0.53, 12.5, 12.86], [-3.47, 9.06, 13.12], [-4.74, 6.65, 13.18], [5.65, 11.17, 13.32], [-0.95, 6.49, 13.4], [2.6, 11.18, 13.69], [0.94, 14.78, 13.8], [-0.58, 2.26, 13.94], [-4.34, 8.0, 14.02], [-2.82, 5.16, 14.16], [-1.15, 8.77, 14.27], [2.8, 13.45, 14.56], [-5.61, 8.77, 14.64], [-0.99, 3.61, 14.77], [0.28, 10.89, 14.84], [-3.22, 7.45, 15.1], [3.22, 11.03, 16.04], [-0.28, 7.59, 16.3], [0.99, 14.87, 16.37], [5.61, 9.71, 16.5], [-2.8, 5.03, 16.59], [1.15, 9.71, 16.87], [2.82, 13.32, 16.99], [4.34, 10.48, 17.12], [0.58, 16.22, 17.21], [-0.94, 3.7, 17.34], [-2.6, 7.3, 17.45], [0.95, 11.99, 17.74], [-5.65, 7.31, 17.82], [4.74, 11.83, 17.96], [-4.03, 9.42, 18.03], [-0.53, 5.98, 18.29], [-6.97, 9.56, 19.22], [-3.5, 6.1, 19.51], [2.82, 13.35, 19.59], [-1.8, 8.24, 19.72], [-0.95, 3.53, 19.76], [-4.94, 8.17, 20.02], [0.95, 11.88, 20.21], [-0.55, 9.02, 20.34], [3.18, 14.71, 20.44], [4.71, 11.9, 20.57], [-1.06, 5.84, 20.61], [2.81, 10.53, 21.04], [1.85, 15.39, 21.05], [6.55, 10.35, 21.19], [0.3, 17.59, 21.18], [-3.19, 4.51, 21.51], [-4.33, 7.85, 22.32], [-0.21, 4.66, 22.52], [0.99, 11.97, 22.88], [-1.76, 6.77, 22.75], [4.72, 11.84, 23.11], [1.2, 16.45, 23.33], [2.82, 10.36, 23.41], [-3.07, 7.5, 23.33], [0.37, 13.27, 23.66], [6.7, 10.51, 23.76], [-2.41, 4.4, 23.8], [-6.53, 9.03, 23.9], [1.48, 14.21, 24.38], [-2.75, 8.96, 23.92], [-3.67, 6.46, 24.42], [-0.3, 3.22, 24.57], [-4.98, 10.16, 43.77], [-2.07, 9.62, 43.86], [-2.06, 9.62, 41.01], [-4.99, 10.16, 40.98], [-4.99, 10.16, 38.15], [-2.07, 9.62, 38.15], [-2.07, 9.62, 35.3], [-4.99, 10.16, 35.3], [-4.99, 10.16, 32.45], [-2.07, 9.62, 32.45], [-2.01, 9.61, 29.59], [-4.99, 10.16, 29.64], [-4.99, 10.12, 26.94], [-2.01, 9.69, 26.76], [-1.65, 12.31, 43.77], [1.27, 11.77, 43.86], [1.27, 11.77, 41.01], [-1.66, 12.31, 40.98], [-1.66, 12.31, 38.15], [1.26, 11.77, 38.15], [1.26, 11.77, 35.3], [-1.66, 12.31, 35.3], [-1.66, 12.31, 32.45], [1.26, 11.77, 32.45], [1.29, 11.75, 29.6], [-1.63, 12.32, 29.63], [-1.45, 12.34, 26.84], [1.46, 11.69, 26.77], [1.68, 14.46, 43.77], [-2.9, 4.24, 43.86], [-2.9, 4.24, 41.01], [1.68, 14.46, 40.98], [1.68, 14.46, 38.15], [-2.91, 4.24, 38.15], [-2.91, 4.24, 35.3], [1.68, 14.46, 35.3], [1.68, 14.46, 32.45], [-2.91, 4.24, 32.45], [-2.91, 4.28, 29.6], [1.68, 14.44, 29.58], [1.7, 14.41, 26.65], [-2.85, 4.22, 26.73], [-2.48, 6.93, 43.77], [0.43, 6.39, 43.86], [0.44, 6.39, 41.01], [-2.49, 6.93, 40.98], [-2.49, 6.93, 38.15], [0.43, 6.39, 38.15], [0.43, 6.39, 35.3], [-2.49, 6.93, 35.3], [-2.49, 6.93, 32.45], [0.43, 6.39, 32.45], [0.4, 6.39, 29.54], [-2.51, 6.94, 29.53], [-2.72, 7.01, 26.61], [0.38, 6.36, 26.45], [0.85, 9.08, 43.77], [3.77, 8.54, 43.86], [3.77, 8.54, 41.01], [0.84, 9.08, 40.98], [0.84, 9.08, 38.15], [3.76, 8.54, 38.15], [3.76, 8.54, 35.3], [0.84, 9.08, 35.3], [0.84, 9.08, 32.45], [3.76, 8.54, 32.45], [3.72, 8.54, 29.67], [0.83, 9.06, 29.61], [0.92, 9.03, 26.67], [3.71, 8.63, 26.96], [4.19, 11.23, 43.77], [-0.4, 1.01, 43.86], [-0.4, 1.01, 41.01], [4.18, 11.23, 40.98], [4.18, 11.23, 38.15], [-0.41, 1.01, 38.15], [-0.41, 1.01, 35.3], [4.18, 11.23, 35.3], [4.18, 11.23, 32.45], [-0.41, 1.01, 32.45], [-0.39, 1.01, 29.65], [4.21, 11.26, 29.72], [4.21, 11.23, 27.06], [-0.43, 0.97, 26.82], [0.02, 3.7, 43.77], [-4.57, 12.85, 43.86], [-4.57, 12.85, 41.01], [0.01, 3.7, 40.98], [0.01, 3.7, 38.15], [-4.57, 12.85, 38.15], [-4.57, 12.85, 35.3], [0.01, 3.7, 35.3], [0.01, 3.7, 32.45], [-4.57, 12.85, 32.45], [-4.52, 12.85, 29.57], [0.05, 3.7, 29.58], [0.14, 3.65, 26.74], [-4.42, 12.77, 26.57], [3.35, 5.85, 43.77], [-1.23, 15.0, 43.86], [-1.23, 15.0, 41.01], [3.35, 5.86, 40.98], [3.34, 5.86, 38.15], [-1.24, 15.0, 38.15], [-1.24, 15.0, 35.3], [3.34, 5.86, 35.3], [3.34, 5.86, 32.45], [-1.24, 15.0, 32.45], [-1.25, 15.01, 29.58], [3.3, 5.85, 29.58], [3.3, 5.96, 26.71], [-1.33, 15.06, 26.67], [-0.82, 17.69, 43.77], [-5.4, 7.47, 43.86], [-5.4, 7.47, 41.01], [-0.82, 17.69, 40.98], [-0.82, 17.69, 38.15], [-5.41, 7.47, 38.15], [-5.41, 7.47, 35.3], [-0.82, 17.69, 35.3], [-0.82, 17.69, 32.45], [-5.41, 7.47, 32.45], [-5.43, 7.44, 29.6], [-0.84, 17.69, 29.65], [-0.96, 17.69, 26.88], [-5.58, 7.48, 26.79]], "relaxed_positions_A": [[0.63, 5.78, 6.54], [-3.57, 12.01, 6.82], [2.77, 9.48, 6.97], [-1.84, 14.14, 7.1], [6.58, 9.47, 7.2], [2.7, 4.43, 7.39], [0.91, 8.07, 7.47], [-0.51, 14.91, 7.59], [-4.39, 10.9, 7.68], [4.74, 8.19, 7.88], [-1.31, 11.77, 7.86], [2.89, 6.65, 8.17], [-5.67, 11.68, 8.28], [-0.93, 16.27, 8.44], [0.35, 4.16, 8.49], [-3.24, 10.45, 8.8], [3.22, 4.27, 9.67], [-0.32, 10.56, 9.97], [0.99, 8.15, 9.96], [-1.89, 12.68, 10.13], [4.7, 7.98, 10.22], [1.1, 2.95, 10.48], [2.81, 6.58, 10.61], [-3.17, 13.41, 10.76], [0.56, 9.49, 10.83], [-0.93, 16.3, 10.97], [-2.6, 10.26, 11.1], [0.97, 5.25, 11.38], [-5.66, 10.23, 11.46], [-2.76, 14.76, 11.59], [-4.03, 12.35, 11.66], [-0.53, 18.6, 11.92], [0.53, 2.81, 12.86], [4.03, 9.06, 13.12], [2.76, 6.65, 13.18], [-1.86, 11.17, 13.32], [-0.95, 16.17, 13.4], [-4.91, 11.18, 13.69], [0.94, 5.1, 13.8], [-0.58, 11.94, 13.94], [3.17, 8.0, 14.02], [-2.82, 14.84, 14.16], [6.35, 8.77, 14.27], [2.8, 3.77, 14.56], [1.89, 8.77, 14.64], [-0.99, 13.29, 14.77], [0.28, 1.21, 14.84], [4.28, 7.45, 15.1], [-4.28, 11.03, 16.04], [-0.28, 17.27, 16.3], [0.99, 5.19, 16.37], [-1.89, 9.71, 16.5], [-2.8, 14.71, 16.59], [-6.35, 9.71, 16.87], [2.82, 3.64, 16.99], [-3.17, 10.48, 17.12], [0.58, 6.54, 17.21], [-0.94, 13.38, 17.34], [4.91, 7.3, 17.45], [0.95, 2.31, 17.74], [1.86, 7.31, 17.82], [-2.76, 11.83, 17.96], [3.47, 9.42, 18.03], [-0.53, 15.67, 18.29], [0.53, 9.56, 19.22], [4.03, 6.13, 19.46], [2.74, 3.73, 19.55], [5.62, 8.28, 19.72], [-0.94, 13.22, 19.76], [2.61, 8.24, 20.08], [0.94, 2.15, 20.13], [6.92, 9.0, 20.33], [3.15, 5.09, 20.37], [-2.8, 11.93, 20.51], [-1.14, 15.51, 20.67], [-4.66, 10.43, 20.88], [1.89, 5.9, 20.96], [-0.97, 10.38, 21.17], [0.34, 8.02, 21.27], [-3.24, 14.21, 21.44], [3.21, 8.07, 22.47], [-0.43, 14.26, 22.65], [1.06, 2.24, 22.63], [-1.88, 16.42, 22.87], [-2.89, 11.78, 22.91], [1.25, 6.81, 23.36], [-4.66, 10.26, 23.16], [4.42, 7.6, 23.51], [0.76, 3.65, 23.39], [-0.93, 10.39, 23.69], [-2.83, 14.04, 23.78], [0.96, 9.08, 24.25], [2.08, 4.46, 23.77], [4.92, 9.02, 24.13], [3.59, 6.57, 24.49], [-0.82, 12.64, 24.62], [0.63, 15.47, 6.54], [3.93, 12.01, 6.82], [-4.74, 9.48, 6.97], [-1.84, 4.46, 7.1], [-0.92, 9.47, 7.2], [2.7, 14.11, 7.39], [0.91, 17.75, 7.47], [-0.51, 5.23, 7.59], [3.11, 10.9, 7.68], [-2.77, 8.19, 7.88], [-1.31, 2.09, 7.86], [-4.62, 6.65, 8.17], [1.83, 11.68, 8.28], [-0.93, 6.59, 8.44], [0.35, 13.84, 8.49], [4.26, 10.45, 8.8], [3.22, 13.95, 9.67], [-0.32, 0.87, 9.97], [0.99, 17.84, 9.96], [-1.89, 2.99, 10.13], [-2.8, 7.98, 10.22], [1.1, 12.64, 10.48], [-4.69, 6.58, 10.61], [4.33, 13.41, 10.76], [-6.94, 9.49, 10.83], [-0.93, 6.62, 10.97], [4.9, 10.26, 11.1], [0.97, 14.93, 11.38], [1.84, 10.23, 11.46], [-2.76, 5.08, 11.59], [3.47, 12.35, 11.66], [-0.53, 8.92, 11.92], [0.53, 12.5, 12.86], [-3.47, 9.06, 13.12], [-4.74, 6.65, 13.18], [5.65, 11.17, 13.32], [-0.95, 6.49, 13.4], [2.6, 11.18, 13.69], [0.94, 14.78, 13.8], [-0.58, 2.26, 13.94], [-4.34, 8.0, 14.02], [-2.82, 5.16, 14.16], [-1.15, 8.77, 14.27], [2.8, 13.45, 14.56], [-5.61, 8.77, 14.64], [-0.99, 3.61, 14.77], [0.28, 10.89, 14.84], [-3.22, 7.45, 15.1], [3.22, 11.03, 16.04], [-0.28, 7.59, 16.3], [0.99, 14.87, 16.37], [5.61, 9.71, 16.5], [-2.8, 5.03, 16.59], [1.15, 9.71, 16.87], [2.82, 13.32, 16.99], [4.34, 10.48, 17.12], [0.58, 16.22, 17.21], [-0.94, 3.7, 17.34], [-2.6, 7.3, 17.45], [0.95, 11.99, 17.74], [-5.65, 7.31, 17.82], [4.74, 11.83, 17.96], [-4.03, 9.42, 18.03], [-0.53, 5.98, 18.29], [-6.97, 9.56, 19.22], [-3.51, 6.11, 19.51], [2.81, 13.36, 19.58], [-1.81, 8.23, 19.73], [-0.95, 3.53, 19.76], [-4.94, 8.17, 20.02], [0.94, 11.88, 20.21], [-0.55, 9.02, 20.34], [3.17, 14.72, 20.43], [4.71, 11.91, 20.56], [-1.07, 5.85, 20.62], [2.82, 10.54, 21.03], [1.84, 15.4, 21.05], [6.54, 10.35, 21.19], [0.3, 17.59, 21.18], [-3.2, 4.51, 21.51], [-4.32, 7.84, 22.33], [-0.21, 4.66, 22.54], [1.0, 11.98, 22.88], [-1.75, 6.77, 22.77], [4.7, 11.85, 23.14], [1.2, 16.45, 23.33], [2.82, 10.36, 23.4], [-3.06, 7.5, 23.35], [0.38, 13.28, 23.67], [6.7, 10.51, 23.76], [-2.4, 4.41, 23.8], [-6.55, 9.03, 23.92], [1.48, 14.22, 24.39], [-2.74, 8.96, 23.94], [-3.66, 6.45, 24.45], [-0.29, 3.21, 24.58], [-4.98, 10.15, 43.77], [-2.06, 9.62, 43.86], [-2.06, 9.62, 41.02], [-4.99, 10.16, 40.98], [-4.99, 10.16, 38.16], [-2.07, 9.62, 38.16], [-2.07, 9.62, 35.3], [-4.99, 10.16, 35.3], [-4.99, 10.16, 32.45], [-2.07, 9.62, 32.45], [-2.01, 9.62, 29.6], [-4.98, 10.16, 29.64], [-5.0, 10.12, 26.95], [-2.0, 9.69, 26.77], [-1.65, 12.31, 43.77], [1.27, 11.77, 43.86], [1.27, 11.77, 41.02], [-1.65, 12.31, 40.98], [-1.65, 12.31, 38.16], [1.26, 11.77, 38.16], [1.26, 11.77, 35.3], [-1.65, 12.31, 35.3], [-1.65, 12.31, 32.45], [1.26, 11.77, 32.45], [1.29, 11.75, 29.6], [-1.62, 12.32, 29.64], [-1.45, 12.35, 26.85], [1.46, 11.69, 26.76], [1.69, 14.46, 43.77], [-2.9, 4.24, 43.86], [-2.9, 4.24, 41.02], [1.68, 14.46, 40.98], [1.68, 14.46, 38.16], [-2.9, 4.24, 38.16], [-2.9, 4.24, 35.3], [1.68, 14.46, 35.3], [1.68, 14.46, 32.45], [-2.9, 4.24, 32.45], [-2.91, 4.27, 29.61], [1.67, 14.44, 29.58], [1.72, 14.42, 26.64], [-2.85, 4.21, 26.74], [-2.48, 6.93, 43.77], [0.44, 6.39, 43.86], [0.44, 6.39, 41.02], [-2.49, 6.93, 40.98], [-2.49, 6.93, 38.16], [0.43, 6.39, 38.16], [0.43, 6.39, 35.3], [-2.49, 6.93, 35.3], [-2.49, 6.93, 32.45], [0.43, 6.39, 32.45], [0.4, 6.4, 29.54], [-2.51, 6.94, 29.54], [-2.72, 7.02, 26.6], [0.36, 6.36, 26.44], [0.85, 9.08, 43.77], [3.77, 8.54, 43.86], [3.77, 8.54, 41.02], [0.85, 9.08, 40.98], [0.85, 9.08, 38.16], [3.76, 8.54, 38.16], [3.76, 8.54, 35.3], [0.85, 9.08, 35.3], [0.85, 9.08, 32.45], [3.76, 8.54, 32.45], [3.72, 8.54, 29.68], [0.83, 9.06, 29.61], [0.91, 9.03, 26.66], [3.71, 8.62, 26.98], [4.19, 11.23, 43.77], [-0.4, 1.01, 43.86], [-0.4, 1.01, 41.02], [4.18, 11.23, 40.98], [4.18, 11.23, 38.16], [-0.4, 1.01, 38.16], [-0.4, 1.01, 35.3], [4.18, 11.23, 35.3], [4.18, 11.23, 32.45], [-0.4, 1.01, 32.45], [-0.4, 1.01, 29.66], [4.21, 11.25, 29.72], [4.21, 11.22, 27.05], [-0.43, 0.97, 26.82], [0.02, 3.7, 43.77], [-4.57, 12.85, 43.86], [-4.56, 12.84, 41.02], [0.01, 3.7, 40.98], [0.01, 3.7, 38.16], [-4.57, 12.85, 38.16], [-4.57, 12.85, 35.3], [0.01, 3.7, 35.3], [0.01, 3.7, 32.45], [-4.57, 12.85, 32.45], [-4.52, 12.85, 29.57], [0.05, 3.7, 29.59], [0.12, 3.65, 26.75], [-4.41, 12.77, 26.58], [3.35, 5.85, 43.77], [-1.23, 15.0, 43.86], [-1.23, 14.99, 41.02], [3.35, 5.85, 40.98], [3.35, 5.85, 38.16], [-1.24, 15.0, 38.16], [-1.24, 15.0, 35.3], [3.35, 5.85, 35.3], [3.35, 5.85, 32.45], [-1.24, 15.0, 32.45], [-1.25, 15.01, 29.57], [3.31, 5.84, 29.59], [3.28, 5.96, 26.7], [-1.34, 15.06, 26.66], [-0.81, 17.68, 43.77], [-5.4, 7.47, 43.86], [-5.4, 7.46, 41.02], [-0.82, 17.69, 40.98], [-0.82, 17.69, 38.16], [-5.41, 7.47, 38.16], [-5.41, 7.47, 35.3], [-0.82, 17.69, 35.3], [-0.82, 17.69, 32.45], [-5.41, 7.47, 32.45], [-5.43, 7.44, 29.61], [-0.84, 17.69, 29.65], [-0.96, 17.7, 26.88], [-5.58, 7.48, 26.8]], "largest_force_eV_per_A": 0.058}, "run_times": ["structure search with the learned potential PET-MAD and D3 (318 atoms): 1,169 s on 16 vCPUs (AMD EPYC).", "r²SCAN+rVV10 potentials and edges of a bulk crystal in our DFT code, 2 runs (2 to 32 atoms): 4 to 19 s each on 16 vCPUs (AMD EPYC, Intel Xeon).", "HSE06 band edges of a bulk crystal in our DFT code (32 atoms): 12 s on 60 vCPUs (AMD EPYC).", "HSE06 band edges of a bulk crystal in our DFT code (2 atoms): 10 s on 16 vCPUs (Intel Xeon).", "r²SCAN+rVV10 relaxation of a slab in our DFT code, 3 runs (126 to 318 atoms): 126 to 953 s each on 16 vCPUs (AMD EPYC).", "r²SCAN+rVV10 single point of a slab in our DFT code, 3 runs (126 to 318 atoms): 92 to 428 s each on 16 vCPUs (AMD EPYC)."]}